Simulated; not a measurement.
{"material": "Pm-3m SrTiO₃(110) on C2/m Al₂O₃(100)", "family": "junctions of semiconductors and insulators", "design": {"substrate": "Al2O3 C2/m", "film": "SrTiO3", "fit": 1}, "method": "One abrupt interface between two stoichiometric slabs in vacuum, at 0 K, with the film strained to the substrate. Indices are on the axes of each space group's standard setting. Each crystal was relaxed beforehand in r²SCAN+rVV10 in VASP. The learned potential PET-MAD ranked its faces and endings, and with D3 chose the arrangement, and but for magnetic metals and some other magnets set the film's thinning and inner displacements and each slab's far face, which DFT holds as they are. r²SCAN+rVV10 in our DFT code (PAW, 480 eV, dipole correction) relaxed up to 6 Å on each side of the interface, and the same atoms of each slab alone, for up to three pairs of endings. The values are those of the pair with the highest work of separation less the cost of its two cuts, which is the potential's less what the bare slabs gain in DFT. Band edges are those of the unstrained bulk crystals in HSE06, plus any spin–orbit shift from r²SCAN in VASP, lined up by the atoms' potentials in each slab's middle, and followed to the interface along any field there.", "check_against_measurements": {"summary": "The valence offsets were compared with published measurements on 103 pairs, whatever face was measured, and the conduction offsets on 40, many of them derived from measured gaps. They were 0.91 and 0.93 eV off (root mean square). Half of the valence offsets were within 0.38 eV, but 19 missed by over 1 eV, and the worst by 3.9 eV. Sorted afterwards, those with a face that is said to be made neutral by a partly filled plane, or with a warning of a field, did no better than predicting no change, and those with a gap of over 6 eV were about 1.2 eV off. The work and the dipole are unchecked. About a fifth of the library was added after this comparison: most of its magnets, ordered alloys and semimetals, every crystal of over 24 atoms, and those with Pr, Nd or a noble gas.", "properties": {"valence offset": {"bar": "missed, with a mean error in a change of 0.92 eV, against a bar of 0.35 and 1.76 for predicting no change", "least_change_taken_as_resolved": "0.95 eV"}, "conduction offset": {"bar": "missed, with a mean error in a change of 0.70 eV, against a bar of 0.35 and 1.42 for predicting no change", "least_change_taken_as_resolved": "0.95 eV"}}}, "known_limit": "Our DFT code often warns that a k-mesh, which is shifted off Γ, lacks the crystal's symmetry. For 107 bulk crystals with that warning, the HSE06 gaps were within 0.1 eV of VASP's. Its effect on the slabs is untested.", "warnings": ["Nothing tests how far the two crystals would react in time, or whether this interface could be grown. Other faces, endings or oxygen contents can give very different values."], "caution": "Some of these results are doubtful; see the notes after them.", "substrate": {"formula": "Al2O3", "space_group": "C2/m", "lattice_lengths_A": [11.754, 2.903, 5.61], "face": "(100)", "cells_in_the_ending": 1, "outer_planes_before_relaxing": "AlO₂, Al at 0.9 Å, O₂ at 2.0 Å", "on_the_relaxed_bare_face": "each element's outermost atom lies at a depth of 0.0 Å for O and 0.3 Å for Al", "hse06_gap_eV": 6.64, "r2scan_rvv10_gap_without_spin_orbit_coupling_eV": 5.57, "spin_orbit_coupling_included": false, "bare_ionisation_energy_eV": 7.94, "bare_electron_affinity_eV": 1.3}, "film": {"formula": "SrTiO3", "space_group": "Pm-3m", "lattice_lengths_A": [3.902, 3.902, 3.902], "face": "(110)", "cells_in_the_ending": 1, "outer_planes_before_relaxing": "O, SrTiO at 1.4 Å, O₂ at 2.8 Å (the cut goes through a plane of O₂, and leaves it partly filled, with O)", "on_the_relaxed_bare_face": "each element's outermost atom lies at a depth of 0.0 Å for O, 1.0 Å for Ti and 1.1 Å for Sr", "note": "The lattice lengths are the unstrained crystal's, and the bare levels the strained film's.", "hse06_gap_eV": 3.34, "r2scan_rvv10_gap_without_spin_orbit_coupling_eV": 2.27, "spin_orbit_coupling_included": true, "bare_ionisation_energy_eV": 7.14, "bare_electron_affinity_eV": 3.8}, "fit": "3 cells of SrTiO₃(110) on 4 of Al₂O₃(100), with [1-10] along [001], in 65.1 Å² and 265 atoms; the film is strained by +1.7% and −0.8% in the plane and −0.1% along its normal", "values": {"valence_offset_eV": -0.4, "conduction_offset_eV": -3.7, "work_of_separation_J_per_m2": 0.92, "shortest_distance_across_A": 1.88, "interface_dipole_eV": -1.19, "alignment": "staggered (type II), with the lower conduction edge in SrTiO₃ and the higher valence edge in Al₂O₃"}, "standard_errors": {}, "definitions": {"valence_offset_eV": "The film's valence edge less the substrate's.", "conduction_offset_eV": "The film's conduction edge less the substrate's.", "work_of_separation_J_per_m2": "The energy to part the interface into two relaxed slabs, with the film still strained.", "shortest_distance_across_A": "The shortest distance between an atom of the substrate and one of the film.", "interface_dipole_eV": "How far joining raises the film's levels against the substrate's, from where a common vacuum level puts them."}, "search": ["the learned potential PET-MAD, with D3's dispersion, relaxed 32 placings, and has a work of separation of 0.96 J/m² for this one", "Al₂O₃ ends, before relaxing and in one cell of its face, in AlO₂, Al at 0.9 Å, O₂ at 2.0 Å", "SrTiO₃ ends, before relaxing and in one cell of its face, in O, SrTiO at 1.4 Å, O₂ at 2.8 Å (the cut goes through a plane of O₂, and leaves it partly filled, with O)"], "other_endings": [], "bonding": "shortest distance across 1.88 Å (O–Al, the film's atom first); contacts within 1.17 times their covalent radii and 0.7 Å of both atoms' shortest: O–Al 4.6 per nm² at 1.88–1.96 Å, Sr–O 6.1 per nm² at 2.70–2.81 Å, Sr–Al 1.5 per nm² at 3.23 Å", "structure": {"cell_A": [[0.0, 5.61, 0.0], [-11.611, 0.0, 0.0], [0.0, 0.0, 56.0]], "symbols": "O O Al Al O O Al Al O O O O Al Al O O Al Al O O O O Al Al O O Al Al O O O O Al Al O O Al Al O O O O Al Al O O Al Al O O O O Al Al O O Al Al O O O O Al Al O O Al Al O O O O Al Al O O Al Al O O O O Al Al O O Al Al O O O O Al Al O O Al Al O O O O Al Al O O Al Al O O O O Al Al O O Al Al O O O O Al Al O O Al Al O O O O Al Al O O Al Al O O O O Al Al O O Al Al O O O O Al Al O O Al Al O O O Sr Ti O O O Sr Ti O O O Sr Ti O O O Sr Ti O O O Sr Ti O O O Sr Ti O O O Sr Ti O O O Sr Ti O O O Sr Ti O O O Sr Ti O O O Sr Ti O O O Sr Ti O O O Sr Ti O O O Sr Ti O O O Sr Ti O O O Sr Ti O O O Sr Ti O O O Sr Ti O O O Sr Ti O O O Sr Ti O O O Sr Ti O O", "substrate_atoms": 160, "positions_from_the_learned_potential_A": [[-7.26, 1.14, 7.25], [-7.26, 4.31, 7.27], [-8.71, 5.53, 7.51], [-7.26, 2.72, 8.09], [-8.71, 2.7, 9.1], [-8.71, 5.56, 9.33], [-7.26, 5.52, 10.29], [-8.71, 2.8, 10.98], [-7.26, 3.97, 11.08], [-7.26, 1.45, 11.18], [-8.71, 2.64, 12.93], [-5.81, 0.11, 13.06], [-7.26, 1.28, 13.1], [-8.71, 4.16, 13.87], [-7.26, 4.11, 14.85], [-7.26, 1.41, 14.96], [-8.71, 1.36, 15.94], [-7.26, 4.23, 16.71], [-8.71, 5.41, 16.75], [-5.81, 2.88, 16.88], [-7.26, 4.06, 18.63], [-7.26, 1.53, 18.76], [-8.71, 2.71, 18.8], [-7.26, 5.59, 19.57], [-8.71, 5.54, 20.55], [-8.71, 2.83, 20.66], [-7.26, 2.78, 21.64], [-8.71, 0.05, 22.41], [-7.26, 1.23, 22.45], [-7.26, 4.31, 22.58], [-8.73, 5.48, 24.31], [-5.78, 2.97, 24.4], [-7.26, 4.12, 24.46], [-8.76, 1.41, 25.2], [-7.25, 1.39, 26.08], [-7.26, 4.25, 26.28], [-5.83, 4.25, 27.28], [-7.25, 1.48, 27.84], [-5.88, 2.7, 28.13], [-5.94, 0.15, 28.21], [-4.35, 1.14, 7.25], [-4.35, 4.31, 7.27], [-5.81, 5.53, 7.51], [-4.35, 2.72, 8.09], [-5.81, 2.7, 9.1], [-5.8, 5.56, 9.33], [-4.35, 5.52, 10.29], [-5.8, 2.8, 10.98], [-4.35, 3.97, 11.08], [-4.35, 1.45, 11.18], [-5.81, 2.64, 12.93], [-2.9, 0.11, 13.06], [-4.35, 1.28, 13.1], [-5.81, 4.16, 13.87], [-4.35, 4.11, 14.85], [-4.35, 1.41, 14.96], [-5.81, 1.36, 15.94], [-4.35, 4.23, 16.71], [-5.81, 5.41, 16.75], [-2.9, 2.88, 16.88], [-4.35, 4.06, 18.63], [-4.35, 1.53, 18.76], [-5.81, 2.71, 18.8], [-4.35, 5.59, 19.57], [-5.81, 5.54, 20.55], [-5.81, 2.83, 20.66], [-4.35, 2.78, 21.64], [-5.81, 0.05, 22.41], [-4.35, 1.23, 22.45], [-4.35, 4.31, 22.58], [-5.78, 5.48, 24.31], [-2.89, 2.94, 24.49], [-4.33, 4.14, 24.51], [-5.75, 1.41, 25.2], [-4.38, 1.36, 26.29], [-4.34, 4.25, 26.37], [-2.92, 4.2, 27.42], [-4.43, 1.42, 28.2], [-2.95, 2.64, 28.27], [-2.99, 0.08, 28.4], [-1.45, 1.14, 7.25], [-1.45, 4.31, 7.27], [-2.9, 5.53, 7.51], [-1.45, 2.72, 8.09], [-2.9, 2.7, 9.1], [-2.9, 5.56, 9.33], [-1.45, 5.52, 10.29], [-2.9, 2.8, 10.98], [-1.45, 3.97, 11.08], [-1.45, 1.45, 11.18], [-2.9, 2.64, 12.93], [-0.0, 0.11, 13.06], [-1.45, 1.28, 13.1], [-2.9, 4.16, 13.87], [-1.45, 4.11, 14.85], [-1.45, 1.41, 14.96], [-2.9, 1.36, 15.94], [-1.45, 4.23, 16.71], [-2.9, 5.41, 16.75], [-0.0, 2.88, 16.88], [-1.45, 4.06, 18.63], [-1.45, 1.53, 18.76], [-2.9, 2.71, 18.8], [-1.45, 5.59, 19.57], [-2.9, 5.54, 20.55], [-2.9, 2.83, 20.66], [-1.45, 2.78, 21.64], [-2.9, 0.05, 22.41], [-1.45, 1.23, 22.45], [-1.45, 4.31, 22.58], [-2.89, 5.5, 24.36], [-0.02, 2.94, 24.49], [-1.45, 4.13, 24.55], [-2.89, 1.4, 25.35], [-1.45, 1.34, 26.36], [-1.45, 4.24, 26.44], [-11.59, 4.2, 27.42], [-1.45, 1.41, 28.27], [-11.56, 2.64, 28.27], [-11.52, 0.08, 28.4], [-10.16, 1.14, 7.25], [-10.16, 4.31, 7.27], [-11.61, 5.53, 7.51], [-10.16, 2.72, 8.09], [-11.61, 2.7, 9.1], [-11.61, 5.56, 9.33], [-10.16, 5.52, 10.29], [-11.61, 2.8, 10.98], [-10.16, 3.97, 11.08], [-10.16, 1.45, 11.18], [-11.61, 2.64, 12.93], [-8.71, 0.11, 13.06], [-10.16, 1.28, 13.1], [0.0, 4.16, 13.87], [-10.16, 4.11, 14.85], [-10.16, 1.41, 14.96], [0.0, 1.36, 15.94], [-10.16, 4.23, 16.71], [0.0, 5.41, 16.75], [-8.71, 2.88, 16.88], [-10.16, 4.06, 18.63], [-10.16, 1.53, 18.76], [0.0, 2.71, 18.8], [-10.16, 5.59, 19.57], [0.0, 5.54, 20.55], [0.0, 2.83, 20.66], [-10.16, 2.78, 21.64], [0.0, 0.05, 22.41], [-10.16, 1.23, 22.45], [-10.16, 4.31, 22.58], [-0.01, 5.49, 24.36], [-8.74, 2.96, 24.4], [-10.18, 4.14, 24.51], [-0.01, 1.4, 25.35], [-10.14, 1.36, 26.28], [-10.17, 4.25, 26.37], [-8.69, 4.24, 27.28], [-10.08, 1.42, 28.2], [-8.63, 2.7, 28.13], [-8.57, 0.14, 28.21], [-1.45, 1.04, 48.75], [-11.13, 5.46, 47.66], [-1.45, 2.45, 47.74], [-11.13, 2.92, 47.86], [-1.45, 4.34, 46.41], [-1.45, 1.52, 46.18], [-11.13, 2.71, 44.9], [-1.45, 5.49, 44.94], [-11.13, 5.6, 44.94], [-1.45, 1.36, 43.55], [-1.45, 4.17, 43.55], [-11.13, 5.57, 42.17], [-1.45, 2.77, 42.17], [-11.13, 2.77, 42.17], [-1.45, 4.17, 40.8], [-1.45, 1.36, 40.8], [-11.13, 2.77, 39.42], [-1.45, 5.57, 39.42], [-11.13, 5.57, 39.42], [-1.45, 1.36, 38.04], [-1.45, 4.17, 38.04], [-11.13, 5.57, 36.66], [-1.45, 2.77, 36.66], [-11.13, 2.77, 36.66], [-1.45, 4.14, 35.22], [-1.45, 1.33, 35.37], [-11.11, 2.74, 34.02], [-1.45, 5.54, 33.92], [-11.11, 5.6, 33.9], [-1.45, 1.62, 32.79], [-1.45, 4.5, 32.38], [-11.2, 5.55, 31.07], [-1.45, 2.69, 31.36], [-11.15, 3.08, 31.36], [-1.45, 1.37, 30.14], [-5.32, 1.04, 48.75], [-3.39, 5.46, 47.66], [-5.32, 2.45, 47.74], [-3.38, 2.92, 47.86], [-5.32, 4.34, 46.41], [-5.32, 1.52, 46.18], [-3.39, 2.71, 44.9], [-5.32, 5.49, 44.94], [-3.39, 5.6, 44.94], [-5.32, 1.36, 43.55], [-5.32, 4.17, 43.55], [-3.39, 5.57, 42.17], [-5.32, 2.77, 42.17], [-3.39, 2.77, 42.17], [-5.32, 4.17, 40.8], [-5.32, 1.36, 40.8], [-3.39, 2.77, 39.42], [-5.32, 5.57, 39.42], [-3.39, 5.57, 39.42], [-5.32, 1.36, 38.04], [-5.32, 4.17, 38.04], [-3.39, 5.57, 36.66], [-5.32, 2.77, 36.66], [-3.39, 2.77, 36.66], [-5.33, 4.13, 35.17], [-5.3, 1.35, 35.36], [-3.4, 2.74, 34.02], [-5.35, 5.54, 33.86], [-3.41, 5.6, 33.9], [-5.34, 1.64, 32.74], [-5.45, 4.52, 32.25], [-3.32, 5.55, 31.07], [-5.3, 2.66, 31.28], [-3.36, 3.08, 31.36], [-4.94, 1.39, 30.09], [-9.19, 1.04, 48.75], [-7.26, 5.46, 47.66], [-9.19, 2.45, 47.74], [-7.26, 2.92, 47.86], [-9.19, 4.34, 46.41], [-9.19, 1.52, 46.18], [-7.26, 2.71, 44.9], [-9.19, 5.49, 44.94], [-7.26, 5.6, 44.94], [-9.19, 1.36, 43.55], [-9.19, 4.17, 43.55], [-7.26, 5.57, 42.17], [-9.19, 2.77, 42.17], [-7.26, 2.77, 42.17], [-9.19, 4.17, 40.8], [-9.19, 1.36, 40.8], [-7.26, 2.77, 39.42], [-9.19, 5.57, 39.42], [-7.26, 5.57, 39.42], [-9.19, 1.36, 38.04], [-9.19, 4.17, 38.04], [-7.26, 5.57, 36.66], [-9.19, 2.77, 36.66], [-7.26, 2.77, 36.66], [-9.19, 4.13, 35.17], [-9.21, 1.35, 35.36], [-7.26, 2.75, 33.99], [-9.16, 5.54, 33.86], [-7.26, 0.05, 34.0], [-9.17, 1.64, 32.74], [-9.06, 4.52, 32.25], [-7.26, 5.55, 30.67], [-9.22, 2.66, 31.28], [-7.26, 2.82, 31.03], [-9.57, 1.38, 30.09]], "relaxed_positions_A": [[-7.26, 1.14, 7.25], [-7.26, 4.31, 7.27], [-8.71, 5.53, 7.51], [-7.26, 2.72, 8.09], [-8.71, 2.7, 9.1], [-8.71, 5.56, 9.33], [-7.26, 5.52, 10.29], [-8.71, 2.8, 10.98], [-7.26, 3.97, 11.08], [-7.26, 1.45, 11.18], [-8.71, 2.64, 12.93], [-5.81, 0.11, 13.06], [-7.26, 1.28, 13.1], [-8.71, 4.16, 13.87], [-7.26, 4.11, 14.85], [-7.26, 1.41, 14.96], [-8.71, 1.36, 15.94], [-7.26, 4.23, 16.71], [-8.71, 5.41, 16.75], [-5.81, 2.88, 16.88], [-7.26, 4.06, 18.63], [-7.26, 1.53, 18.76], [-8.71, 2.71, 18.8], [-7.26, 5.59, 19.57], [-8.71, 5.54, 20.55], [-8.71, 2.83, 20.66], [-7.26, 2.78, 21.64], [-8.71, 0.05, 22.41], [-7.26, 1.23, 22.45], [-7.26, 4.31, 22.58], [-8.73, 5.48, 24.32], [-5.78, 2.97, 24.42], [-7.26, 4.12, 24.47], [-8.76, 1.41, 25.21], [-7.26, 1.39, 26.09], [-7.26, 4.25, 26.29], [-5.83, 4.25, 27.29], [-7.26, 1.48, 27.85], [-5.88, 2.7, 28.14], [-5.94, 0.15, 28.23], [-4.35, 1.14, 7.25], [-4.35, 4.31, 7.27], [-5.81, 5.53, 7.51], [-4.35, 2.72, 8.09], [-5.81, 2.7, 9.1], [-5.8, 5.56, 9.33], [-4.35, 5.52, 10.29], [-5.8, 2.8, 10.98], [-4.35, 3.97, 11.08], [-4.35, 1.45, 11.18], [-5.81, 2.64, 12.93], [-2.9, 0.11, 13.06], [-4.35, 1.28, 13.1], [-5.81, 4.16, 13.87], [-4.35, 4.11, 14.85], [-4.35, 1.41, 14.96], [-5.81, 1.36, 15.94], [-4.35, 4.23, 16.71], [-5.81, 5.41, 16.75], [-2.9, 2.88, 16.88], [-4.35, 4.06, 18.63], [-4.35, 1.53, 18.76], [-5.81, 2.71, 18.8], [-4.35, 5.59, 19.57], [-5.81, 5.54, 20.55], [-5.81, 2.83, 20.66], [-4.35, 2.78, 21.64], [-5.81, 0.05, 22.41], [-4.35, 1.23, 22.45], [-4.35, 4.31, 22.58], [-5.78, 5.48, 24.32], [-2.89, 2.94, 24.51], [-4.33, 4.13, 24.51], [-5.76, 1.41, 25.21], [-4.38, 1.36, 26.3], [-4.34, 4.25, 26.38], [-2.92, 4.19, 27.42], [-4.43, 1.42, 28.21], [-2.95, 2.64, 28.27], [-3.0, 0.08, 28.41], [-1.45, 1.14, 7.25], [-1.45, 4.31, 7.27], [-2.9, 5.53, 7.51], [-1.45, 2.72, 8.09], [-2.9, 2.7, 9.1], [-2.9, 5.56, 9.33], [-1.45, 5.52, 10.29], [-2.9, 2.8, 10.98], [-1.45, 3.97, 11.08], [-1.45, 1.45, 11.18], [-2.9, 2.64, 12.93], [0.0, 0.11, 13.06], [-1.45, 1.28, 13.1], [-2.9, 4.16, 13.87], [-1.45, 4.11, 14.85], [-1.45, 1.41, 14.96], [-2.9, 1.36, 15.94], [-1.45, 4.23, 16.71], [-2.9, 5.41, 16.75], [0.0, 2.88, 16.88], [-1.45, 4.06, 18.63], [-1.45, 1.53, 18.76], [-2.9, 2.71, 18.8], [-1.45, 5.59, 19.57], [-2.9, 5.54, 20.55], [-2.9, 2.83, 20.66], [-1.45, 2.78, 21.64], [-2.9, 0.05, 22.41], [-1.45, 1.23, 22.45], [-1.45, 4.31, 22.58], [-2.89, 5.49, 24.37], [-0.02, 2.94, 24.51], [-1.45, 4.13, 24.55], [-2.89, 1.39, 25.36], [-1.45, 1.33, 26.37], [-1.45, 4.24, 26.45], [-11.59, 4.19, 27.42], [-1.45, 1.4, 28.27], [-11.56, 2.64, 28.27], [-11.52, 0.08, 28.41], [-10.16, 1.14, 7.25], [-10.16, 4.31, 7.27], [-11.61, 5.53, 7.51], [-10.16, 2.72, 8.09], [-11.61, 2.7, 9.1], [-11.61, 5.56, 9.33], [-10.16, 5.52, 10.29], [-11.61, 2.8, 10.98], [-10.16, 3.97, 11.08], [-10.16, 1.45, 11.18], [-11.61, 2.64, 12.93], [-8.71, 0.11, 13.06], [-10.16, 1.28, 13.1], [0.0, 4.16, 13.87], [-10.16, 4.11, 14.85], [-10.16, 1.41, 14.96], [0.0, 1.36, 15.94], [-10.16, 4.23, 16.71], [0.0, 5.41, 16.75], [-8.71, 2.88, 16.88], [-10.16, 4.06, 18.63], [-10.16, 1.53, 18.76], [0.0, 2.71, 18.8], [-10.16, 5.59, 19.57], [0.0, 5.54, 20.55], [0.0, 2.83, 20.66], [-10.16, 2.78, 21.64], [0.0, 0.05, 22.41], [-10.16, 1.23, 22.45], [-10.16, 4.31, 22.58], [-0.01, 5.49, 24.37], [-8.73, 2.96, 24.42], [-10.18, 4.13, 24.51], [-0.01, 1.39, 25.36], [-10.14, 1.36, 26.3], [-10.17, 4.25, 26.38], [-8.69, 4.25, 27.29], [-10.09, 1.42, 28.21], [-8.64, 2.7, 28.14], [-8.57, 0.15, 28.23], [-1.45, 1.05, 48.76], [-11.13, 5.47, 47.66], [-1.45, 2.46, 47.74], [-11.13, 2.94, 47.87], [-1.45, 4.35, 46.41], [-1.45, 1.54, 46.19], [-11.13, 2.73, 44.91], [-1.45, 5.5, 44.94], [-11.13, 5.61, 44.94], [-1.45, 1.38, 43.56], [-1.45, 4.18, 43.56], [-11.13, 5.58, 42.18], [-1.45, 2.78, 42.18], [-11.13, 2.78, 42.18], [-1.45, 4.18, 40.8], [-1.45, 1.38, 40.8], [-11.13, 2.78, 39.42], [-1.45, 5.58, 39.42], [-11.13, 5.58, 39.42], [-1.45, 1.38, 38.05], [-1.45, 4.18, 38.05], [-11.13, 5.58, 36.67], [-1.45, 2.78, 36.67], [-11.13, 2.78, 36.67], [-1.45, 4.15, 35.23], [-1.45, 1.35, 35.37], [-11.11, 2.75, 34.01], [-1.45, 5.55, 33.92], [-11.11, 5.62, 33.91], [-1.45, 1.63, 32.79], [-1.45, 4.51, 32.39], [-11.2, 5.56, 31.08], [-1.45, 2.69, 31.36], [-11.15, 3.08, 31.36], [-1.45, 1.37, 30.15], [-5.32, 1.05, 48.76], [-3.39, 5.47, 47.66], [-5.32, 2.46, 47.74], [-3.38, 2.94, 47.87], [-5.32, 4.35, 46.41], [-5.32, 1.54, 46.19], [-3.39, 2.73, 44.91], [-5.32, 5.5, 44.94], [-3.39, 5.61, 44.94], [-5.32, 1.38, 43.56], [-5.32, 4.18, 43.56], [-3.39, 5.58, 42.18], [-5.32, 2.78, 42.18], [-3.39, 2.78, 42.18], [-5.32, 4.18, 40.8], [-5.32, 1.38, 40.8], [-3.39, 2.78, 39.42], [-5.32, 5.58, 39.42], [-3.39, 5.58, 39.42], [-5.32, 1.38, 38.05], [-5.32, 4.18, 38.05], [-3.39, 5.58, 36.67], [-5.32, 2.78, 36.67], [-3.39, 2.78, 36.67], [-5.32, 4.15, 35.19], [-5.3, 1.37, 35.36], [-3.4, 2.75, 34.01], [-5.35, 5.56, 33.86], [-3.41, 5.62, 33.91], [-5.34, 1.66, 32.75], [-5.44, 4.53, 32.26], [-3.32, 5.56, 31.08], [-5.29, 2.67, 31.28], [-3.36, 3.08, 31.36], [-4.94, 1.38, 30.1], [-9.19, 1.05, 48.76], [-7.26, 5.47, 47.66], [-9.19, 2.46, 47.74], [-7.25, 2.94, 47.87], [-9.19, 4.35, 46.41], [-9.19, 1.54, 46.19], [-7.26, 2.73, 44.91], [-9.19, 5.5, 44.94], [-7.26, 5.61, 44.94], [-9.19, 1.38, 43.56], [-9.19, 4.18, 43.56], [-7.26, 5.58, 42.18], [-9.19, 2.78, 42.18], [-7.26, 2.78, 42.18], [-9.19, 4.18, 40.8], [-9.19, 1.38, 40.8], [-7.26, 2.78, 39.42], [-9.19, 5.58, 39.42], [-7.26, 5.58, 39.42], [-9.19, 1.38, 38.05], [-9.19, 4.18, 38.05], [-7.26, 5.58, 36.67], [-9.19, 2.78, 36.67], [-7.26, 2.78, 36.67], [-9.19, 4.15, 35.19], [-9.21, 1.37, 35.36], [-7.26, 2.77, 33.98], [-9.17, 5.56, 33.86], [-7.26, 0.07, 34.01], [-9.18, 1.66, 32.75], [-9.07, 4.53, 32.26], [-7.26, 5.56, 30.7], [-9.22, 2.67, 31.28], [-7.26, 2.83, 31.05], [-9.58, 1.38, 30.1]], "largest_force_eV_per_A": 0.017}, "notes_on_the_results": {"warnings": ["SrTiO₃'s bare levels, and so the dipole, are those of its partly filled plane, and may be far from a real surface's. So may the line-up, where the crystals hardly bond."]}, "run_times": ["structure search with the learned potential PET-MAD and D3 (265 atoms): 1,144 s on 16 vCPUs (AMD EPYC).", "r²SCAN+rVV10 potentials and edges of a bulk crystal in our DFT code, 2 runs (5 to 10 atoms): 4 to 5 s each on 16 vCPUs (AMD EPYC, Intel Xeon).", "HSE06 band edges of a bulk crystal in our DFT code, 2 runs (5 to 10 atoms): 5 to 27 s each on 16 vCPUs (Intel Xeon).", "r²SCAN+rVV10 relaxation of a slab in our DFT code, 3 runs (105 to 265 atoms): 119 to 1,235 s each on 16 vCPUs (AMD EPYC).", "r²SCAN+rVV10 single point of a slab in our DFT code, 3 runs (105 to 265 atoms): 52 to 428 s each on 16 vCPUs (AMD EPYC)."]}